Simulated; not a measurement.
{"property": "ideal shear strength", "host": "RhSi", "host_structure": "B20", "load": "shear on (0 0 1) along [0 1 0]", "series": ["Ideal strengths of B20 RhSi", "The ideal strength of B20 crystals in shear on (0 0 1) along [0 1 0]"], "definition": "The crystal's (0 0 1) planes, whose normal is z, are sheared evenly towards [0 1 0], which is x, with its atoms and the other five stresses relaxed. The ideal strength is the first peak of the true stress against the engineering strain, along a path that keeps the cell's periodicity and the symmetry that the load leaves. It is an upper bound for a crystal with no defects, and real ones usually fail far below it.", "method": "r²SCAN, PBEsol and RPBE each relaxed the crystal and followed its own path, in VASP 6.6.1 (a patched build), in a cell of 8 atoms with 864 k-points and Methfessel–Paxton smearing of 0.2 eV. All values are from plane waves to 600 eV and the PAW datasets Rh_sv_GW and Si. Stresses were corrected for the basis's Pulay stress. An optimiser of ours relaxed whatever the load's symmetry leaves free, until what was left should change the stress by about 1% or 0.02 GPa, though a point, even the peak, can be some 6% high where the crystal is about to give way. The highest point was then nudged, within that symmetry, and relaxed again more tightly. A fall of under 2% or 0.12 GPa isn't counted as a peak. The peak is the highest calculated point, so its strain can be off by half a step, and its stress can be about 2% low. The runs had no spin, and at the highest stress a start from parallel moments found no lower state. r²SCAN's path was tested near its highest stress, and further back if it was unstable there. The test took the phonons by finite displacements (Phonopy), at Γ alone, and long waves in every direction from the elastic constants under that stress. It misses instabilities at other wavevectors, and any that has healed by that strain. Wavevectors are in the conventional cell's reciprocal vectors. There is no spin–orbit coupling, zero-point motion or temperature.", "known_errors": "On the cases calculated so far, the main method missed its check against published measurements, most of them taken from abstracts or at second hand: a crystal's lowest limit in shear differed from the stress at an indenter's first pop-in by 38% (1.9 GPa) at the median of 22 crystals, and was the higher in 12, and the order was right in 83% of the pairs whose measurements differ by over 30%. In a sample of cases, a finer k-mesh with less smearing moved most peaks by under 1%, but several metals' by up to 7%. Where a curve pauses, the mesh can also decide whether that pause counts as the first peak, and so change the value severalfold. Single points in a second code, our DFT code, on the same structures gave most peak stresses within 2%, and all over 1 GPa within 6%. A metal's first slope is less certain than its peak. ", "peak_stress_GPa": {"r2SCAN": 11.6, "PBEsol": 11.1, "RPBE": 9.87}, "agreement": "The methods span 1.73 GPa, or 16% of their mean size.", "strain_at_the_peak_percent": {"r2SCAN": 15.7, "PBEsol": 15.8, "RPBE": 15.8}, "how_the_path_ends": {"r2SCAN, PBEsol and RPBE": "The stress passes through a smooth peak."}, "earlier_instability": "In r²SCAN no tested phonon or long wave is clearly unstable at a strain of 14.0%, where the stress is 98% of its highest.", "peak_stress_over_modulus_under_this_load_r2SCAN": 0.113, "unstrained_crystal": {"space_group": "P2_13 (198)", "conventional_cell_to_which_the_indices_refer": {"r2SCAN": {"a_ang": 4.682}, "PBEsol": {"a_ang": 4.674}, "RPBE": {"a_ang": 4.739}}, "modulus_under_this_load_from_the_elastic_constants_r2SCAN_GPa": 103, "the_same_from_a_parabola_through_the_path's_first_three_points_r2SCAN_GPa": 103, "structure_r2SCAN": {"cell_ang": [[0.0, -4.682, 0.0], [4.682, 0.0, 0.0], [0.0, 0.0, 4.682]], "atoms_ang": ["Rh 0.715 -0.715 0.715", "Rh 3.967 -1.626 3.056", "Rh 3.056 -3.967 1.626", "Rh 1.626 -3.056 3.967", "Si 3.943 -3.943 3.943", "Si 0.740 -3.081 1.602", "Si 1.602 -0.740 3.081", "Si 3.081 -1.602 0.740"]}}, "path_r2SCAN": {"columns": ["strain_percent", "stress_GPa", "energy_meV_per_atom", "volume_change_percent", "strain_along_z_percent", "the_Rh–Rh_bond_that_stretches_most_ang"], "rows": ["0.0 | 0.0 | 0.0 | 0.0 | 0.0 | 2.891", "1.4 | 1.44 | 0.8 | 0.0 | 0.0 | 2.909", "3.5 | 3.55 | 5.0 | 0.1 | 0.1 | 2.94", "7.0 | 6.86 | 19.7 | 0.2 | 0.5 | 2.999", "10.5 | 9.6 | 42.9 | 0.5 | 1.1 | 3.07", "12.2 | 10.6 | 57.1 | 0.7 | 1.5 | 3.114", "14.0 | 11.3 | 72.5 | 0.9 | 2.0 | 3.164", "15.7 | 11.6 | 87.6 | 1.1 | 2.4 | 3.22", "17.5 | 11.3 | 104.3 | 1.3 | 2.9 | 3.295", "21.0 | 5.85 | 129.3 | 1.8 | 4.3 | 3.512"]}, "tests_of_stability_r2SCAN": {"columns": ["strain_percent", "lowest_phonon", "stiffness_of_the_softest_long_wave_GPa"], "rows": ["14.0 | 2.83 THz at Γ | 28.7"]}, "path_PBEsol_strain_percent_and_stress_GPa": "0.0 0.0; 1.4 1.43; 3.5 3.54; 7.0 6.8; 10.5 9.44; 12.2 10.4; 14.0 11.0; 15.8 11.1; 16.6 11.0; 17.5 10.5", "path_RPBE_strain_percent_and_stress_GPa": "0.0 0.0; 1.4 1.27; 3.5 3.14; 7.0 6.02; 10.5 8.36; 12.2 9.2; 14.0 9.74; 15.8 9.87; 16.6 9.69; 17.5 9.25", "at_the_highest_stress_r2SCAN": {"space_group": "P2_1 (4)", "stresses_xx_yy_zz_yz_xz_xy_GPa_tension_positive": [0.0, 0.0, 0.0, 0.0, 11.6, 0.0], "bonds_in_the_cell_with_their_lengths_unstrained_and_here_ang": ["2 Rh–Rh: 2.89 to 3.22", "2 Si–Si: 2.90 to 3.21", "2 Rh–Si: 2.52 to 2.76", "2 Rh–Si: 2.48 to 2.64", "2 Rh–Si: 2.53 to 2.63", "2 Si–Si: 2.90 to 2.99", "2 Rh–Rh: 2.89 to 2.95", "15 more sets", "2 Rh–Si: 2.52 to 2.43", "2 Rh–Rh: 2.89 to 2.76", "2 Si–Si: 2.90 to 2.76"], "structure": {"cell_ang": [[0.0, -4.647, 0.0], [4.658, 0.0, 0.0], [0.733, 0.0, 4.794]], "atoms_ang": ["Rh 0.897 -0.699 0.779", "Rh 4.409 -1.612 3.122", "Rh 3.311 -3.935 1.671", "Rh 2.165 -3.022 4.015", "Si 4.501 -3.933 4.023", "Si 1.036 -3.050 1.636", "Si 2.026 -0.727 3.158", "Si 3.219 -1.609 0.771"]}}, "run_times": ["r²SCAN relaxation of the crystal, in VASP (8 atoms): 1,737 s on 32 vCPUs (AMD EPYC).", "r²SCAN relaxations along the path, in VASP, 2 runs (8 atoms): 1,092 to 1,224 s each on 32 vCPUs (AMD EPYC).", "r²SCAN single point at the peak, and a trial of moments, in VASP (8 atoms): 527 s on 32 vCPUs (AMD EPYC).", "r²SCAN phonons and stiffness of the unstrained crystal, in VASP (32 atoms): 4,764 s on 32 vCPUs (AMD EPYC).", "r²SCAN phonons and stiffness of the strained crystal, in VASP (8 atoms): 3,527 s on 32 vCPUs (Intel Xeon).", "PBEsol relaxation of the crystal, in VASP (8 atoms): 66 s on 32 vCPUs (AMD EPYC).", "PBEsol relaxations along the path, in VASP (8 atoms): 1,231 s on 32 vCPUs (AMD EPYC).", "RPBE relaxation of the crystal, in VASP (8 atoms): 128 s on 32 vCPUs (AMD EPYC).", "RPBE relaxations along the path, in VASP, 2 runs (8 atoms): 346 to 1,343 s each on 32 vCPUs (AMD EPYC)."]}